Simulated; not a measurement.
{"capacitor": "A film of tetragonal (P4mm) BaTiO₃ (001), 17 cation planes thick, ending in TiO₂, at the polar bulk's lattice, between SrO-ended SrRuO₃(001) electrodes", "method": "Plane-wave PAW r²SCAN+rVV10 and HSE06 in VASP, in a shorted, periodic stack, from interfaces that the learned potential PET-MAD proposed.", "no_result": "The electrons didn't reach self-consistency. ", "run_times": ["search for an interface's structure with the learned potential PET-MAD, 2 runs (35 atoms): 36 to 37 s each on 8 vCPUs (AMD EPYC).", "first relaxation of a capacitor with the learned potential PET-MAD (60 atoms): 15 s on 8 vCPUs (Intel Xeon).", "PBEsol single points of a capacitor, and of a crystal that repeats its film's middle, in Quantum ESPRESSO (60 atoms): 1,161 s on 32 vCPUs (AMD EPYC)."]}